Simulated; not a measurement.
{"film": "amorphous Sn–Zn oxide (Sn:Zn = 1:2)", "defect": "one H in an oxygen vacancy", "series": "Single H atoms in oxygen vacancies in amorphous Sn–Zn oxide (Sn:Zn = 1:2), from site to site", "method": "Plane-wave PAW DFT in our DFT code, at the one k-point (¼, ¼, ¼) and at the film's own fixed lattice. r²SCAN found the structures, with the middle of a smooth cutoff at 330 eV in the searches and then at 540 eV. HSE06, DD-PBE0 and HISS are single points at those structures, at 510 eV. DD-PBE0 has 1/ε∞ = 0.269 of exact exchange, by the film's calculated ε∞, and HISS is a double range-separated hybrid. An even number of electrons was relaxed without spin, and then tested for a lower magnetic state in r²SCAN, but in the hybrids only at saddles with a narrow gap. \"HSE06, relaxed\" is no single point, but has each structure converged again in HSE06. At each charge DFT relaxed starting structures about the site, and for a full shell that stayed there a learned potential proposed more. The lowest form at the site was taken, which needn't be the lowest in the cell. Where hops were searched, it then settled, step by step, into any lower minimum that it reaches with its electrons kept, either over less than 0.2 eV or, if that minimum is no hop away, by a way no higher than its lowest hop. Values are for the settled form unless they say otherwise. Only forms with the H on metal were searched, and a hydroxyl beside trapped electrons may lie lower, as one did by 1.1 eV in r²SCAN in a cell of amorphous SnO₂. Further electrons count as the defect's if a metal within 4.2 Å of the H has a good share of them, so their trap may be a new bond beside it. Some starts at −1 moved metals, an O or the H by 1 to 3 Å to make room for one, and how fast such a form arises is unknown. The learned potential followed up only the first round of those starts, and only where that gave a new or lower form. A hop moves an O or H by over 1.5 Å to another site, or changes what an H is bonded to. It keeps any trapped electrons at every minimum and saddle on its way, and in r²SCAN has a barrier back of at least 0.15 eV. Its barrier is r²SCAN's highest saddle over the start, with no zero-point energy or correction for images. Where it has several, those within 0.1 eV of that one were tested too, and some lower ones, as where its prefactor is large. Its rate adds the waiting time over any of them that lengthens the wait by a quarter or more in some method. An untested one may still be the slowest. A rate is along that one way, and counts no time in any minimum but the start. A hop's end may fall further. A single hop may be undone, so these aren't the activation energies of diffusion. Climbing-image nudged elastic bands (NEBs) ran towards the likeliest neighbouring minima. A saddle was sought at each hump, and any that converged was relaxed down both sides, until saddles, or NEBs with no hump, joined the two ends, or a few rounds had run. The lowest hops found are given, with each sort of end in turn. Rates are from harmonic transition-state theory with quantum modes and no thermal expansion, times Skodje and Truhlar's tunnelling factor for a parabolic barrier. A prefactor is one saddle's rate divided by exp(−barrier/kT), so it includes the zero-point energy, which the barrier leaves out. Every method's rate has r²SCAN's prefactor, in which any other mode within 15 cm⁻¹ of zero counts as 15. The modes are the whole cell's, at the lower cutoff. Structures and charges are r²SCAN's. A metal counts as bonded to O and to H within 2.6 and 2.35 Å for Sn and 2.5 and 2.25 Å for Zn. A bond to O is broken or made if it passes that by 0.15 Å on both sides. Coordinates are in Å from the O, the vacant site, the H or the middle of two H.", "film's_making": "The film is modelled by 6 cubic and periodic cells of 154 atoms, with no surface and no hydrogen of their own. They're fully oxidised (Sn at +4, Zn at +2), so no cation dopes them, and they have no carriers. A learned potential cooled each from a melt, at 30 K/ps from 1,900 to 700 K, at no pressure. Its cations began mixed at random, and cells so small can't show whether they would separate. 1 more of this film's cells was dropped for beginning to crystallise. r²SCAN relaxed the cells to zero pressure, though a cube keeps a shear stress, mostly of 1 to 2 GPa, and aged them: it put a vacancy (neutral, and +2) or a proton at each O, or a hydride beside each metal atom, relaxed, undid that and relaxed again, and kept forms that were over 0.04 eV lower with no O–O or metal–metal bond. A wider search can still find lower ones. A sputtered or ALD film isn't made so, and its structure may differ.", "known_errors": "A random sample of defects was repeated, across some tens of amorphous oxides of In or Sn with various other cations. At the same structures, 55 r²SCAN barriers differed in VASP by 0.04 eV (root mean square; 5% of their mean). Against the RPA at the same structures, 227 barriers differed by 14% of their mean in r²SCAN, 8% in HSE06, 7% in DD-PBE0 and 18% in HISS (root mean squares). On average r²SCAN's were 7% lower, and HISS's 7% higher. The following tests are of the same methods in amorphous In–Ga–Zn oxides, and not in this film. At 34 sites r²SCAN's search was repeated with twice the effort and another seed. Of their 50 lowest barriers, 37 stayed within 0.05 eV. The rest moved by a median of 24%, and three several-fold, mostly as the defect began in another form. At the full cutoff and with opposite finite differences, 12 hops' r²SCAN prefactors moved by 0.08 of a decade (root mean square; 20%), but the harmonic approximation itself wasn't tested. Converged again in cells eight times as large, in r²SCAN at the lower cutoff, 61 barriers moved by 0.10 eV (root mean square; 12% of their mean), and most where the defect rearranges the film widely. Nine more had saddles whose filled level lay over r²SCAN's conduction edge or within 0.3 eV of it, and at least four of those ionised. Even with their electrons kept at the defect, the nine fell by 25% on average (17% in HSE06 at those structures), and two by over 75%.", "lab_check": "Nothing that this method gives for defects in this film has been checked against measurements. Against six measured amorphous oxides with Sn or Mg, HSE06's gaps were on average 31% too narrow, and HISS's and DD-PBE0's 12 and 15% off (root mean squares). What follows is of the same method in oxides of In, Ga and Zn alone. We found no measured barrier or rate that is known to be this defect's, so these values are unchecked. Models of films' anneals and transistors' drift that were built on like calculations have missed their tests against measurements.", "cell": {"atoms": "Sn22 Zn44 O88", "side_Å": 12.39, "film's_density_g/cm³": 5.98}, "site": "cell 2, site 151 (Sn2Zn), an O that was chosen at random, apart from its cell's others, but its defect then led to a lower form of the cell, in which it needn't be a typical one", "charges": [{"charge": "+1", "start": {"vacant_O_site_in_the_perfect_film,_which_isn't_the_chosen_one": {"its_metals_(and_how_many_O_each_has)": "Zn at 1.94 Å (4 O), Zn at 2.01 Å (4 O), Sn at 2.07 Å (5 O), Zn at 2.40 Å (5 O)", "Bader_charge_e": -1.29, "electron's_potential_energy_over_the_mean_at_O_eV": 0.0}, "hydrogen_is": "H on metal", "hydrogen": [{"nearest_O_Å": 2.495, "its_metals": "Zn at 1.73 Å (3 O), Sn at 1.99 Å (5 O)", "Bader_charge_e": -0.46}]}, "search": "80 relaxations at neighbouring places, 69 NEBs and 69 saddles", "ionising": "It can give electrons to the conduction band, as it becomes a hydroxyl. In r²SCAN the lowest such way found has its top 1.54 eV over the start. That is only an upper bound, and has no rate, since the band lies well over its true edge at this k-point.", "hops": [{"hop": "the O about the H rearrange", "saddles_on_the_way": 2, "at_the_highest": "a rearrangement on the way", "H_moves_Å": [0.88], "film's_change": {"furthest_move": "O by 1.57 Å", "move_over_0.5_Å": "4 O and 2 Zn", "bonds_broken": "3 Sn–O and 4 Zn–O", "bonds_made": "4 Zn–O"}, "saddle": {"its_unstable_mode_moves_most": "O", "hydrogen": [{"nearest_O_Å": 2.625, "its_metals": "Sn at 1.91 Å (4 O), Zn at 1.92 Å (3 O)", "Bader_charge_e": -0.45}], "moving_O's_metals": "Zn at 1.91 Å (4 O), Sn at 1.99 Å (5 O)", "atoms_within_3.5_Å_of_the_moving_O_xyz": "O 0.00 0.00 0.00; Zn -1.44 0.68 1.05; Sn 1.88 -0.27 -0.62; Zn -0.57 -0.44 -2.56; H 1.85 -0.72 2.01; O 1.41 0.04 -2.53; O -1.01 -2.15 -1.79; O 1.92 -2.29 -0.17; Sn 0.89 -2.34 1.66; Zn -0.38 2.45 -1.73; O -1.02 2.62 1.49; O 2.94 1.23 0.04; O -0.49 -3.33 0.53", "imaginary_wavenumber_cm⁻¹": 148}, "end": {"hydrogen_is": "H on metal", "hydrogen": [{"nearest_O_Å": 2.579, "its_metals": "Sn at 1.94 Å (4 O), Zn at 1.98 Å (3 O)", "Bader_charge_e": -0.47}]}, "end_over_the_start_eV": {"r²SCAN": 0.29, "HSE06": 0.24, "DD-PBE0": 0.24, "HISS": 0.26, "HSE06, relaxed": 0.23}, "barrier_eV": {"r²SCAN": 0.62, "HSE06": 0.6, "DD-PBE0": 0.61, "HISS": 0.65, "HSE06, relaxed": 0.6}, "barrier's_range_across_methods": {"eV": 0.05, "percent_of_their_mean": 8}, "zero-point_change_eV": -0.03, "rates": {"100 °C": {"prefactor_THz": 27.0, "log10_of_the_rate_per_second": {"r²SCAN": 5.0, "HSE06": 5.3, "DD-PBE0": 5.2, "HISS": 4.7, "HSE06, relaxed": 5.4}, "range_in_decades": 0.7, "H's_rate_over_D's": 1.1}, "250 °C": {"prefactor_THz": 25.0, "log10_of_the_rate_per_second": {"r²SCAN": 7.4, "HSE06": 7.6, "DD-PBE0": 7.5, "HISS": 7.2, "HSE06, relaxed": 7.6}, "range_in_decades": 0.5, "H's_rate_over_D's": 1.1}, "400 °C": {"prefactor_THz": 24.0, "log10_of_the_rate_per_second": {"r²SCAN": 8.7, "HSE06": 8.9, "DD-PBE0": 8.8, "HISS": 8.5, "HSE06, relaxed": 8.9}, "range_in_decades": 0.4, "H's_rate_over_D's": 1.0}}}, {"hop": "from H on metal to a hydroxyl", "saddles_on_the_way": 1, "H_moves_Å": [1.44], "film's_change": {"furthest_move": "Zn by 0.79 Å", "move_over_0.5_Å": "1 Zn", "bonds_broken": "2 Zn–O", "bonds_made": "2 Zn–O"}, "saddle": {"its_unstable_mode_moves_most": "H", "hydrogen": [{"nearest_O_Å": 1.444, "next_O_Å": 2.54, "between_those_O_Å": 2.97, "nearest_O's_metals": "Zn at 1.94 Å (4 O), Zn at 2.04 Å (5 O), Sn at 2.13 Å (6 O)", "its_metals": "Sn at 1.91 Å (5 O)", "Bader_charge_e": -0.03}], "atoms_within_3.5_Å_of_the_moving_H_xyz": "H 0.00 0.00 0.00; O 1.17 -0.84 -0.04; Sn -1.15 0.65 -1.38; O -1.32 -1.62 -1.45; Zn 2.46 0.71 0.22; Zn 0.71 -2.19 1.28; Zn -0.37 1.80 1.92; O 0.09 2.30 -1.51; O 1.44 1.80 1.53; O 0.48 -0.20 -2.77; Sn 0.87 -1.99 -1.81; Sn -2.60 -1.50 0.28; O -3.04 0.39 -0.39; O -1.24 -2.55 1.35", "imaginary_wavenumber_cm⁻¹": 1175}, "end": {"hydrogen_is": "a hydroxyl", "hydrogen": [{"nearest_O_Å": 0.987, "next_O_Å": 2.6, "between_those_O_Å": 3.01, "nearest_O's_metals": "Zn at 2.03 Å (4 O), Zn at 2.14 Å (5 O), Sn at 2.23 Å (6 O)", "Bader_charge_e": 0.51}], "trapped_electrons": {"of_the_highest_filled_level": "Sn with 5 O has 17% (and gains 0.80 e), Zn with 3 O has 8% (and gains 0.21 e)", "closest_of_those_metals": "Sn–Zn at 3.19 Å, against 3.49 in the perfect film"}}, "end_over_the_start_eV": {"r²SCAN": 0.32, "HSE06": 0.29, "DD-PBE0": 0.33, "HISS": 0.58, "HSE06, relaxed": 0.28}, "barrier_eV": {"r²SCAN": 0.98, "HSE06": 1.03, "DD-PBE0": 1.07, "HISS": 1.29, "HSE06, relaxed": 1.03}, "barrier's_range_across_methods": {"eV": 0.31, "percent_of_their_mean": 28}, "zero-point_change_eV": -0.07, "rates": {"100 °C": {"prefactor_THz": 1700.0, "log10_of_the_rate_per_second": {"r²SCAN": 2.0, "HSE06": 1.4, "DD-PBE0": 0.8, "HISS": -2.1, "HSE06, relaxed": 1.3}, "range_in_decades": 4.1, "H's_rate_over_D's": 2.9}, "250 °C": {"prefactor_THz": 720.0, "log10_of_the_rate_per_second": {"r²SCAN": 5.4, "HSE06": 5.0, "DD-PBE0": 4.6, "HISS": 2.5, "HSE06, relaxed": 4.9}, "range_in_decades": 2.9, "H's_rate_over_D's": 1.9}, "400 °C": {"prefactor_THz": 520.0, "log10_of_the_rate_per_second": {"r²SCAN": 7.4, "HSE06": 7.0, "DD-PBE0": 6.7, "HISS": 5.1, "HSE06, relaxed": 7.0}, "range_in_decades": 2.3, "H's_rate_over_D's": 1.7}}}, {"hop": "from H on metal to a hydroxyl", "saddles_on_the_way": 2, "H_moves_Å": [2.16], "film's_change": {"furthest_move": "Zn by 0.80 Å", "move_over_0.5_Å": "1 Zn and 2 O", "bonds_broken": "2 Zn–O", "bonds_made": "2 Zn–O"}, "saddle": {"its_unstable_mode_moves_most": "H", "hydrogen": [{"nearest_O_Å": 1.394, "next_O_Å": 2.97, "between_those_O_Å": 2.77, "nearest_O's_metals": "Zn at 1.96 Å (4 O), Sn at 2.08 Å (5 O), Sn at 2.41 Å (5 O)", "its_metals": "Zn at 1.95 Å (3 O), Sn at 2.01 Å (5 O)", "Bader_charge_e": -0.06}], "atoms_within_3.5_Å_of_the_moving_H_xyz": "H 0.00 0.00 0.00; O -1.16 -0.49 -0.60; Zn 1.37 0.74 1.19; Sn 0.95 -0.28 -1.75; Sn -0.72 -2.44 -0.02; Zn -2.78 0.59 -0.35; O -1.48 -1.85 1.80; O 0.59 -2.38 -1.70; O 1.11 2.68 1.04; O 2.16 1.37 -1.81; O 0.67 0.51 3.03; O -2.08 2.54 -0.41; Zn -0.83 -0.67 3.17; O -0.04 0.18 -3.45", "imaginary_wavenumber_cm⁻¹": 1391}, "end": {"hydrogen_is": "a hydroxyl", "hydrogen": [{"nearest_O_Å": 0.972, "next_O_Å": 2.56, "between_those_O_Å": 2.72, "nearest_O's_metals": "Zn at 1.96 Å (4 O), Sn at 2.19 Å (5 O)", "Bader_charge_e": 0.53}], "trapped_electrons": {"of_the_highest_filled_level": "Sn with 4 O has 20% (and gains 0.87 e), Zn with 3 O has 9% (and gains 0.23 e)", "closest_of_those_metals": "Sn–Zn at 3.04 Å, against 3.49 in the perfect film"}}, "end_over_the_start_eV": {"r²SCAN": 0.37, "HSE06": 0.33, "DD-PBE0": 0.35, "HISS": 0.56, "HSE06, relaxed": 0.31}, "barrier_eV": {"r²SCAN": 1.3, "HSE06": 1.38, "DD-PBE0": 1.43, "HISS": 1.72, "HSE06, relaxed": 1.37}, "barrier's_range_across_methods": {"eV": 0.42, "percent_of_their_mean": 30}, "zero-point_change_eV": -0.1, "rates": {"100 °C": {"prefactor_THz": 2900.0, "log10_of_the_rate_per_second": {"r²SCAN": -2.1, "HSE06": -3.2, "DD-PBE0": -3.8, "HISS": -7.8, "HSE06, relaxed": -3.0}, "range_in_decades": 5.7, "H's_rate_over_D's": 5.1}, "250 °C": {"prefactor_THz": 650.0, "log10_of_the_rate_per_second": {"r²SCAN": 2.3, "HSE06": 1.5, "DD-PBE0": 1.1, "HISS": -1.8, "HSE06, relaxed": 1.6}, "range_in_decades": 4.1, "H's_rate_over_D's": 2.3}, "400 °C": {"prefactor_THz": 400.0, "log10_of_the_rate_per_second": {"r²SCAN": 4.9, "HSE06": 4.3, "DD-PBE0": 3.9, "HISS": 1.7, "HSE06, relaxed": 4.4}, "range_in_decades": 3.2, "H's_rate_over_D's": 1.9}}}]}], "note_on_the_runs": "A run of rough relaxations has up to four, with the time of all and the steps of the longest.", "run_times": ["rough r²SCAN relaxations of a search, in our DFT code, 56 runs (154 atoms): 416 to 2,208 s each on 4 vCPUs (AMD EPYC, AMD EPYC 9755, Intel Xeon).", "rough r²SCAN bands, with their saddles and descents, in our DFT code, 97 runs (154 atoms): 148 to 6,617 s each on 4 vCPUs (AMD EPYC, AMD EPYC 9755, Intel Xeon).", "r²SCAN saddle search and single point, in our DFT code, 4 runs (154 atoms): 186 to 367 s each on 8 vCPUs (AMD EPYC, Intel Xeon).", "single points in HSE06, DD-PBE0, HISS, with the search for lower states, in our DFT code, 6 runs (154 atoms): 36 to 76 s each on one H100.", "HSE06 saddle search and single point, in our DFT code, 3 runs (154 atoms): 24 to 32 s each on one H100.", "r²SCAN relaxation and single point, in our DFT code, 3 runs (154 atoms): 141 to 213 s each on 8 vCPUs (AMD EPYC).", "HSE06 relaxation and single point, in our DFT code, 3 runs (154 atoms): 22 to 33 s each on one H100.", "the whole cell's rough r²SCAN force constants, by finite differences, in our DFT code, 4 runs (154 atoms): 148 to 217 s each on one H100."]}